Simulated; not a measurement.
{"series": "The size of Co on a site of Ge in crystals with a gap, at the charge -1", "what_changes": "the host", "about": "These values are gathered from the members' own records, and the series may have further members that aren't given here. A pair of members is compared in the methods that have both. The methods disagree on it if two put it in opposite orders, each by more than any stated margin, and it's otherwise too close to tell if one is within that margin. Signs are counted likewise. A percentage is null where the mean size is within the margin. Agreement between methods doesn't show that they're right.", "quantities": [{"quantity": "the relaxation volume with the Fermi level tied to the valence band's edge, in Å³", "methods_and_checks": ["Plane-wave PAW DFT, from supercells' stresses, with each method on its own lattice. Against measurements, and as a share of their mean size, HSE06 missed the volumes of 12 dopants in Si, Ge, GaAs and diamond by 20% on average, the pressure shifts of 16 levels in Si, Ge, GaAs and InP by 19%, and the traceless dipoles of 6 defects in Si and diamond by 26%, with every clear sign right. Most of those levels' shifts are largely the band's own. No other host was checked, and so no oxide or nitride."], "members": [{"member": "germanium", "note": "This volume may depend on the supercell."}, {"member": "rutile GeO2", "HSE06": -0.2, "DD-r²SCAN": 0.7, "r²SCAN": 0.3}]}]}